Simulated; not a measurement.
{"property": "local vibrational modes of a defect", "host": "polar orthorhombic HfO₂", "formula": "HfO2", "defect": "Si on a site of Hf paired with a vacancy of O", "symbol": "Si_Hf–v_O", "charge": "0", "space_group_of_the_host": "Pca2_1", "series": ["Local modes of Si on a site of Hf paired with another defect, in polar orthorhombic HfO₂", "Local modes of Si_Hf–v_O in polar orthorhombic HfO₂, by charge", "Local modes of Si_Hf–v_O(0) across hosts"], "method": "Every value is calculated by DFT, and not measured, in the plane-wave PAW program VASP 6.6.1, and is in the meta-GGA r²SCAN unless it's under another method's name. The cell has 96 sites, on the lattice of r²SCAN in our DFT code, with one mean-value k-point, a cutoff of 500 eV and the PAW files Hf_sv_GW, O_GW_new and Si. Each run began with a rough one in PBEsol. The form and spin that it starts from were the lowest at this charge in HSE06, in a search of many sites, shapes and spins in our DFT code, on an earlier build, in which this charge is stable for some Fermi levels. That leaves out states whose carrier spreads into the host's bands. Such a search misses a lower form in about 4% of cases. r²SCAN relaxed that start, and moved the light atom (Si#1) by ±0.02 Å along three axes. The other force constants began as the perfect supercell's in r²SCAN, with guessed springs for new bonds. Those that a local mode needs were then calculated, by further moves along it, until at least 95% of it lay along calculated moves. That analysis is by our own code. To compare methods, the screened hybrid HSE06 and the GGAs PBEsol and RPBE were each set to relax the defect in that cell, and to move one light atom there along its stiffest axis. All keep that one lattice. Each method's own would change its values. There is no dispersion term, spin–orbit coupling, temperature or zero-point expansion of the lattice.", "lab_check": "For modes of heavier atoms, r²SCAN passed a check against 45 measured lines in semiconductors, with none in an oxide. It found no mode for one. Its harmonic values of the rest were 2.0% off on average and 9% at worst, and its changes between defects in one host were 8% off, with the right sign in 269 of the 270 that were over 3%. HSE06 was about 2% off, and PBEsol and RPBE 3 to 4% too low. Over both H and heavier atoms, 45 isotope shifts were 4.6% off. Most of the measured lines were read in abstracts, reviews and tables, and no mode in a gap of the host's bands was among them.", "known_error": "In 95 defects in oxides, nitrides and other crystals with wide gaps, a cell of about twice this size changed local modes by 0.5% on average and 2.6% at most, but for one that relaxed otherwise. A 2×2×2 k-mesh changed those of about 120 defects by 0.2% on average and 3% at most. Harder PAW files at 950 eV changed 115 defects' modes by 0.5% on average and 7% at most. Moving every atom changed three defects' by at most 0.2%. A mode near a band's edge can count as local in one cell and not in another, and one can be missed if it's weakly localised, above all in a gap, or if it lies mostly on a displaced neighbour. Under 1,000 cm⁻¹ HSE06's values, which come from its forces, are now and then rough. ", "definitions": "A local mode here lies outside the perfect crystal's phonon bands (over 1% above their top, or in a gap and 2.5% clear of them), and has at least 30% of its kinetic energy on the light atoms and their neighbours. The defect's other atoms may have modes of their own, which are given apart, and only where they were calculated and lie over 2% above the bands. The point group is that of the atoms within about 3 Å of the defect, to 0.05 Å. Modes that it makes degenerate are given as one, at their mean, since the cell's shape and its k-points can split them, and can lower the point group too. Wavenumbers are harmonic unless they're called anharmonic, and are for each element's commonest isotope. Whether a mode shows in infrared absorption or Raman scattering isn't calculated. A light atom's force constants and own wavenumbers are with every other atom held, along its three principal axes, and aren't lines of a spectrum. Its quartiles are those of the wavenumbers among which its kinetic energy along that axis is shared once all atoms move. Inside the host's bands these are rough, since they rest mostly on the perfect crystal's force constants, and are no sharp lines. A small v is a vacancy.", "structure_in_r²SCAN": {"shape": "One Si lies 0.54 Å from a 7-fold site of Hf, with 3 O at 1.74 to 1.90 Å. A 3-fold site of O is empty, 2.04 Å from the Si.", "point_group": "C1", "atoms_Å": {"Si#1": "0.000 0.000 0.000", "O#2": "0.271 0.716 1.557", "O#3": "1.452 0.569 -0.830", "O#4": "0.840 -1.493 0.829"}, "largest_force_left_eV/Å": 0.005}, "electrons_in_r²SCAN": {"net_spin_μB": 0, "least_gap_within_one_spin_at_the_k_point_eV": 2.47, "energies_of_other_net_spins_above_it_unrelaxed_eV": {"2 μB": 1.91}}, "top_of_the_host's_phonon_bands_in_r²SCAN": "786 cm⁻¹, from the force constants of a perfect cell of 144 sites. Those lack the long-range field of the longest longitudinal optical waves, which may lie higher, or in a gap. Without that field a gap among the optical bands can also close, and a mode in it then isn't listed.", "local_modes": "In r²SCAN none was found about Si#1, whose motion is shared among the host's own modes, or only weakly localised.", "light_atoms_in_r²SCAN": [{"atom": "Si#1", "neighbours_Å": {"O#2": 1.735, "O#3": 1.767, "O#4": 1.903}, "principal_axes": [{"axis": "-0.41 -0.21 -0.89", "force_constant_eV/Å²": 21.1, "own_wavenumber_cm⁻¹": 453, "quartiles_cm⁻¹": [300, 370, 560]}, {"axis": "-0.89 -0.12 0.44", "force_constant_eV/Å²": 15.5, "own_wavenumber_cm⁻¹": 388, "quartiles_cm⁻¹": [230, 340, 450]}, {"axis": "0.20 -0.97 0.13", "force_constant_eV/Å²": 9.57, "own_wavenumber_cm⁻¹": 305, "quartiles_cm⁻¹": [250, 300, 330]}]}], "own_wavenumber_of_Si#1_along_its_stiffest_axis": {"by_method_cm⁻¹": {"r²SCAN": 453, "HSE06": 456, "PBEsol": 424, "RPBE": 432}, "methods'_range_as_%_of_their_mean": 7.2}, "bonds_by_method_Å": {"mean from Si#1 to O#2 and O#3": {"r²SCAN": 1.751, "HSE06": 1.751, "PBEsol": 1.778, "RPBE": 1.781}}, "host_crystal": {"primitive_cell_Å": ["0.0000 5.0301 0.0000", "0.0000 0.0000 5.0588", "5.2461 0.0000 0.0000"], "supercell_matrices": {"96 sites": [[0, 0, 2], [1, 2, 0], [-2, 0, 1]]}}, "run_times": ["r²SCAN relaxation, force constants and local modes, in VASP, in the small cell (95 atoms): 2,425 s on 16 vCPUs (AMD EPYC).", "HSE06 relaxation and displacements, in VASP, in the small cell (95 atoms): 5,419 s on 32 vCPUs (AMD EPYC).", "PBEsol relaxation and displacements, in VASP, in the small cell (95 atoms): 996 s on 16 vCPUs (AMD EPYC).", "RPBE relaxation and displacements, in VASP, in the small cell (95 atoms): 1,919 s on 16 vCPUs (AMD EPYC).", "r²SCAN single point at another spin, in VASP, in the small cell (95 atoms): 179 s on 32 vCPUs (Intel Xeon)."]}